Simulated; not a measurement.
{"material": "I4/mmm WSi₂(110) on P6₃/mmc Na₃As(0001)", "family": "metals on semiconductors and insulators", "design": {"substrate": "Na3As", "film": "WSi2", "fit": 1}, "method": "One abrupt interface between two stoichiometric slabs in vacuum, at 0 K, with the film strained to the substrate. Indices are on the axes of each space group's standard setting. Each crystal was relaxed beforehand in r²SCAN+rVV10 in VASP. The learned potential PET-MAD ranked its faces and endings, and with D3 chose the arrangement, and but for magnetic metals and some other magnets set the film's thinning and inner displacements and each slab's far face, which DFT holds as they are. r²SCAN+rVV10 in our DFT code (PAW, 480 eV, dipole correction) relaxed up to 6 Å on each side of the interface, and the same atoms of each slab alone, for up to three pairs of endings. The values are those of the pair with the highest work of separation less the cost of its two cuts, which is the potential's less what the bare slabs gain in DFT. Band edges are those of the unstrained bulk crystals in HSE06, plus any spin–orbit shift from r²SCAN in VASP, lined up by the atoms' potentials in each slab's middle, and followed to the interface along any field there.", "check_against_measurements": {"summary": "The barriers were compared with published measurements on 249 pairs, whatever face was measured and with a pair's two barriers related by its measured gap, and were 0.45 eV off for electrons and 0.53 for holes (root mean square), with the largest misses on wide gaps. Their differences between two substrates under one metal beat predicting none, though for electrons only narrowly without the gaps of over 5 eV, but those between two metals on one substrate didn't: they were 0.44 eV off against 0.38, though 70% of those measured at 0.2 eV or more had the right sign. The works were compared with those of 62 pairs, mostly from liquid drops on ceramics or glass and then raised by 28% (the median by which the solid metals' calculated surface energies exceed their liquids' measured surface tensions), and were 0.76 J/m² too high on average, most of all on nitrides, SiC and diamond, and their differences were worse than predicting none (1.04 against 0.54 J/m²). The dipole is unchecked. Where two metals' barriers were calculated to differ by 0.65 eV or more, the measured difference was typically a third of that, so a ranking of metals is the calculation's, and may not hold in real contacts. The 25 electron barriers that were calculated at 0.6 eV or less, with 1.5 eV or more for holes, were 0.5 eV too low on average. About a fifth of the library was added after this comparison: most of its magnets, ordered alloys and semimetals, every crystal of over 24 atoms, and those with Pr, Nd or a noble gas. Eleven electron barriers with those metals, seven of them Cr's, were then 0.77 eV off, or 0.43 without Cr on BN, which was 2.2 eV too low. Three more were stopped unfinished.", "properties": {"electron barrier": {"bar": "missed, with an error in a change of substrate of 0.63 eV, against a bar of 0.40 and 1.31 for predicting no change", "least_change_taken_as_resolved": "0.65 eV"}, "hole barrier": {"bar": "missed, with an error in a change of substrate of 0.80 eV, against a bar of 0.40 and 1.71 for predicting no change", "least_change_taken_as_resolved": "0.8 eV"}}, "failed": {"a barrier's change between two metals on one substrate": "an error of 0.44 eV, against a bar of 0.40 and 0.38 for predicting no change", "work of separation": "an error in a change of 1.04 J/m², against a bar of 0.45 and 0.54 for predicting no change"}}, "known_limit": "Against measurements of liquid metals on crystals with a gap, this method's works of separation did worse than predicting no change. They are those of ideal, clean faces, and can be many times the measured ones, above all on diamond, SiC and nitrides.", "warnings": ["Nothing tests how far the two crystals would react in time, or whether this interface could be grown. Other faces, endings or oxygen contents can give very different values."], "caution": "Some of these results are doubtful; see the notes after them.", "substrate": {"formula": "Na3As", "space_group": "P6_3/mmc", "lattice_lengths_A": [5.011, 5.011, 8.929], "face": "(0001)", "cells_in_the_ending": 1, "outer_planes_before_relaxing": "Na, NaAs at 1.5 Å", "on_the_relaxed_bare_face": "each element's outermost atom lies at a depth of 0.0 Å for Na and 1.4 Å for As", "hse06_gap_eV": 0.72, "r2scan_rvv10_gap_without_spin_orbit_coupling_eV": 0.69, "spin_orbit_coupling_included": true, "bare_ionisation_energy_eV": 2.89, "bare_electron_affinity_eV": 2.17}, "film": {"formula": "WSi2", "space_group": "I4/mmm", "lattice_lengths_A": [3.204, 3.204, 7.795], "face": "(110)", "cells_in_the_ending": 1, "outer_planes_before_relaxing": "WSi₂, WSi₂ at 2.3 Å", "on_the_relaxed_bare_face": "each element's outermost atom lies at a depth of 0.0 Å for Si and 0.2 Å for W", "note": "The lattice lengths are the unstrained crystal's, and the bare levels the strained film's.", "bare_work_function_eV": 4.34}, "fit": "4 cells of WSi₂(110) on 3 of Na₃As(0001), with [1-1-1] along [1-100], in 65.2 Å² and 132 atoms; the film is strained by −3.6% and −4.2% in the plane and +0.9% along its normal", "values": {"electron_barrier_eV": -0.22, "hole_barrier_eV": 0.94, "work_of_separation_J_per_m2": 0.78, "shortest_distance_across_A": 2.51, "interface_dipole_eV": 2.39}, "standard_errors": {"electron_barrier_eV": 0.22, "hole_barrier_eV": 0.22, "interface_dipole_eV": 0.22}, "definitions": {"electron_barrier_eV": "The substrate's conduction edge less the Fermi level.", "hole_barrier_eV": "The Fermi level less the substrate's valence edge.", "work_of_separation_J_per_m2": "The energy to part the interface into two relaxed slabs, with the film still strained.", "shortest_distance_across_A": "The shortest distance between an atom of the substrate and one of the film.", "interface_dipole_eV": "How far joining raises the film's levels against the substrate's, from where a common vacuum level puts them.", "standard_errors": "Rough allowances for tied endings, a field in a slab, charge in r²SCAN's bands or a semimetal's gap on the k-mesh. They aren't statistical, and leave out the method's own error."}, "search": ["the learned potential PET-MAD, with D3's dispersion, relaxed 32 placings, and has a work of separation of 1.15 J/m² for this one", "Na₃As ends, before relaxing and in one cell of its face, in Na, NaAs at 1.5 Å", "WSi₂ ends, before relaxing and in one cell of its face, in WSi₂, WSi₂ at 2.3 Å"], "other_endings": [], "bonding": "shortest distance across 2.51 Å (W–As, the film's atom first); contacts within 1.17 times their covalent radii and 0.7 Å of both atoms' shortest: W–As 1.5 per nm² at 2.51 Å, Si–Na 9.2 per nm² at 3.10–3.16 Å, W–Na 7.7 per nm² at 3.10–3.71 Å", "structure": {"cell_A": [[0.0, 8.679, 0.0], [-7.516, -4.339, 0.0], [0.0, 0.0, 48.0]], "symbols": "Na Na As Na Na Na As Na Na Na As Na Na Na As Na Na Na As Na Na Na As Na Na Na As Na Na Na As Na Na Na As Na Na Na As Na Na Na As Na Na Na As Na Na Na As Na Na Na As Na Na Na As Na W Si Si W Si Si W Si Si W Si Si W Si Si W Si Si W Si Si W Si Si W Si Si W Si Si W Si Si W Si Si W Si Si W Si Si W Si Si W Si Si W Si Si W Si Si W Si Si W Si Si W Si Si W Si Si W Si Si W Si Si", "substrate_atoms": 60, "positions_from_the_learned_potential_A": [[-5.01, 2.89, 6.57], [-5.01, -0.0, 8.08], [-2.5, 1.44, 8.0], [-5.02, 2.89, 9.56], [-2.52, 1.44, 10.98], [-5.01, 0.0, 12.5], [-5.01, 2.89, 12.5], [-2.51, 1.45, 14.01], [-5.01, 2.89, 15.46], [-5.01, 0.0, 16.97], [-2.51, 1.45, 16.97], [-5.01, 2.89, 18.48], [-2.51, 1.45, 19.92], [-5.01, 0.0, 21.43], [-5.01, 2.89, 21.43], [-2.56, 1.4, 22.84], [-4.55, 3.21, 24.33], [-5.11, -0.0, 26.42], [-2.54, 1.47, 25.73], [-4.93, 2.84, 27.26], [-7.51, -1.45, 6.57], [-7.51, 4.34, 8.08], [-5.01, 5.78, 8.0], [-0.01, 2.89, 9.56], [-5.02, -2.89, 10.98], [0.0, 0.0, 12.5], [-0.0, 2.89, 12.5], [-5.01, -2.89, 14.01], [-0.0, 2.89, 15.46], [0.0, 0.0, 16.97], [-5.01, -2.89, 16.97], [-0.0, 2.89, 18.48], [-5.01, -2.89, 19.92], [0.0, 0.0, 21.43], [-0.0, 2.89, 21.43], [-5.04, -2.84, 22.84], [-0.07, 2.41, 24.33], [-7.48, -4.32, 26.67], [-5.04, -2.87, 25.73], [-0.09, 2.82, 27.26], [-2.5, -1.45, 6.57], [-2.5, 4.34, 8.08], [-7.52, 1.44, 8.0], [-2.51, 7.23, 9.56], [-0.01, 5.78, 10.98], [-2.51, 4.34, 12.5], [-2.51, 7.23, 12.5], [-0.0, 5.79, 14.01], [-2.51, 7.23, 15.46], [-2.51, 4.34, 16.97], [-0.0, 5.79, 16.97], [-2.51, 7.23, 18.48], [-0.0, 5.79, 19.92], [-2.51, 4.34, 21.43], [-2.51, 7.23, 21.43], [-7.46, 1.44, 23.04], [-2.82, -1.3, 24.36], [-2.58, 4.44, 26.8], [-0.05, 5.82, 27.13], [-2.63, -1.2, 27.27], [-1.93, 0.38, 41.22], [-3.2, 2.57, 41.43], [-0.67, 6.87, 41.43], [-0.05, 5.81, 38.99], [-1.3, -0.71, 39.07], [-2.56, 1.47, 39.07], [-1.93, 0.38, 36.76], [-3.19, 2.55, 36.76], [-0.68, 6.89, 36.76], [-0.06, 5.81, 34.5], [-1.3, -0.71, 34.48], [-2.56, 1.47, 34.49], [-1.93, 0.38, 32.26], [-3.18, 2.54, 32.19], [-0.68, 6.89, 32.15], [-3.81, -0.7, 30.05], [-1.32, -0.67, 29.88], [-2.54, 1.44, 29.71], [-1.93, 4.72, 41.22], [-3.2, -1.77, 41.43], [-0.67, 2.53, 41.43], [-0.05, 1.47, 38.99], [-1.3, 3.63, 39.07], [-2.56, 5.81, 39.07], [-1.93, 4.72, 36.76], [-3.19, -1.79, 36.76], [-0.68, 2.55, 36.76], [-0.06, 1.47, 34.5], [-1.3, 3.64, 34.49], [-2.56, 5.81, 34.49], [-1.93, 4.73, 32.26], [-3.18, -1.79, 32.2], [-0.68, 2.56, 32.2], [-3.81, 3.64, 30.05], [-1.34, 3.63, 29.91], [-2.58, 5.79, 29.89], [-5.69, -1.79, 41.22], [-6.95, 0.4, 41.43], [-4.43, 4.7, 41.43], [-3.81, 3.64, 38.99], [-5.06, -2.88, 39.07], [-6.32, -0.7, 39.07], [-5.69, -1.79, 36.76], [-6.94, 0.38, 36.76], [-4.44, 4.72, 36.76], [-3.81, 3.64, 34.5], [-5.06, -2.87, 34.49], [-6.32, -0.7, 34.48], [-5.69, -1.78, 32.26], [-6.94, 0.39, 32.14], [-4.44, 4.73, 32.19], [-0.05, 1.47, 30.04], [-5.08, -2.85, 29.72], [-6.29, -0.73, 29.86], [-5.69, 2.55, 41.22], [-6.95, -3.94, 41.43], [-4.43, 0.36, 41.43], [-3.81, -0.7, 38.99], [-5.06, 1.46, 39.07], [-6.32, 3.64, 39.07], [-5.69, 2.55, 36.76], [-6.94, -3.96, 36.76], [-4.44, 0.38, 36.76], [-3.81, -0.7, 34.5], [-5.06, 1.46, 34.49], [-6.32, 3.64, 34.49], [-5.7, 2.55, 32.26], [-6.94, -3.96, 32.2], [-4.44, 0.39, 32.2], [-0.05, 5.81, 29.84], [-5.05, 1.47, 29.91], [-6.3, 3.65, 29.88]], "relaxed_positions_A": [[-5.01, 2.89, 6.57], [-5.01, -0.0, 8.08], [-2.5, 1.44, 8.0], [-5.02, 2.89, 9.56], [-2.52, 1.44, 10.98], [-5.01, 0.0, 12.5], [-5.01, 2.89, 12.5], [-2.51, 1.45, 14.01], [-5.01, 2.89, 15.46], [-5.01, 0.0, 16.97], [-2.51, 1.45, 16.97], [-5.01, 2.89, 18.48], [-2.51, 1.45, 19.92], [-5.01, 0.0, 21.43], [-5.01, 2.89, 21.43], [-2.54, 1.43, 22.87], [-4.56, 3.19, 24.39], [-5.07, -0.03, 26.72], [-2.54, 1.46, 25.81], [-4.92, 2.91, 27.43], [-7.51, -1.45, 6.57], [-7.51, 4.34, 8.08], [-5.01, 5.78, 8.0], [-0.01, 2.89, 9.56], [-5.02, -2.89, 10.98], [0.0, 0.0, 12.5], [0.0, 2.89, 12.5], [-5.01, -2.89, 14.01], [0.0, 2.89, 15.46], [0.0, 0.0, 16.97], [-5.01, -2.89, 16.97], [0.0, 2.89, 18.48], [-5.01, -2.89, 19.92], [0.0, 0.0, 21.43], [0.0, 2.89, 21.43], [-5.03, -2.86, 22.86], [-0.04, 2.39, 24.4], [-7.53, -4.29, 26.86], [-5.05, -2.89, 25.8], [-0.07, 2.75, 27.45], [-2.5, -1.45, 6.57], [-2.5, 4.34, 8.08], [-7.52, 1.44, 8.0], [-2.51, 7.23, 9.56], [-0.01, 5.78, 10.98], [-2.51, 4.34, 12.5], [-2.51, 7.23, 12.5], [0.0, 5.79, 14.01], [-2.51, 7.23, 15.46], [-2.51, 4.34, 16.97], [0.0, 5.79, 16.97], [-2.51, 7.23, 18.48], [0.0, 5.79, 19.92], [-2.51, 4.34, 21.43], [-2.51, 7.23, 21.43], [-7.49, 1.44, 22.98], [-2.89, -1.24, 24.42], [-2.6, 4.37, 26.95], [-0.05, 5.8, 27.36], [-2.69, -1.29, 27.46], [-1.92, 0.38, 41.5], [-3.19, 2.57, 41.71], [-0.66, 6.87, 41.71], [-0.04, 5.8, 39.27], [-1.29, -0.71, 39.35], [-2.55, 1.47, 39.35], [-1.92, 0.38, 37.04], [-3.18, 2.55, 37.04], [-0.67, 6.89, 37.04], [-0.04, 5.8, 34.76], [-1.29, -0.71, 34.73], [-2.55, 1.47, 34.75], [-1.91, 0.36, 32.49], [-3.17, 2.54, 32.41], [-0.66, 6.88, 32.41], [-3.8, -0.7, 30.29], [-1.32, -0.65, 30.16], [-2.54, 1.45, 29.75], [-1.92, 4.72, 41.5], [-3.19, -1.77, 41.71], [-0.66, 2.53, 41.71], [-0.04, 1.46, 39.27], [-1.29, 3.63, 39.35], [-2.55, 5.81, 39.35], [-1.92, 4.72, 37.04], [-3.18, -1.79, 37.04], [-0.67, 2.55, 37.04], [-0.05, 1.46, 34.76], [-1.3, 3.63, 34.74], [-2.55, 5.81, 34.75], [-1.91, 4.73, 32.48], [-3.19, -1.79, 32.44], [-0.68, 2.54, 32.44], [-3.8, 3.63, 30.25], [-1.34, 3.58, 30.19], [-2.61, 5.79, 30.18], [-5.68, -1.79, 41.5], [-6.95, 0.4, 41.71], [-4.42, 4.7, 41.71], [-3.8, 3.63, 39.27], [-5.05, -2.88, 39.35], [-6.31, -0.7, 39.35], [-5.68, -1.79, 37.04], [-6.93, 0.38, 37.04], [-4.43, 4.72, 37.04], [-3.8, 3.63, 34.74], [-5.05, -2.88, 34.75], [-6.31, -0.7, 34.73], [-5.69, -1.77, 32.49], [-6.94, 0.39, 32.4], [-4.43, 4.73, 32.41], [-0.04, 1.46, 30.28], [-5.07, -2.86, 29.78], [-6.27, -0.75, 30.15], [-5.68, 2.55, 41.5], [-6.95, -3.94, 41.71], [-4.42, 0.36, 41.71], [-3.8, -0.71, 39.27], [-5.05, 1.46, 39.35], [-6.31, 3.64, 39.35], [-5.68, 2.55, 37.04], [-6.93, -3.96, 37.04], [-4.43, 0.38, 37.04], [-3.8, -0.71, 34.76], [-5.05, 1.46, 34.74], [-6.31, 3.64, 34.74], [-5.7, 2.54, 32.48], [-6.93, -3.95, 32.44], [-4.42, 0.38, 32.44], [-0.05, 5.8, 29.87], [-5.0, 1.47, 30.18], [-6.27, 3.68, 30.18]], "largest_force_eV_per_A": 0.05}, "notes_on_the_results": {"warnings": ["The Fermi level has reached r²SCAN's own conduction band, whose carriers hold it back, so the barriers are less sure. The edges are read just behind the relaxed atoms.", "A negative barrier's size isn't reliable, since the edges were corrected after the charge had settled, and the k-mesh misses the band's extremum. It means that there is little or no barrier, and that the other is about the gap.", "The joined cell has rearranged, moving an atom of As in Na₃As by 1.5 Å, and another search could end elsewhere."]}, "run_times": ["structure search with the learned potential PET-MAD and D3 (132 atoms): 238 s on 16 vCPUs (AMD EPYC).", "r²SCAN+rVV10 potentials and edges of a bulk crystal in our DFT code (8 atoms): 5 s on 16 vCPUs (AMD EPYC).", "HSE06 band edges of a bulk crystal in our DFT code (8 atoms): 8 s on 16 vCPUs (Intel Xeon).", "r²SCAN+rVV10 relaxation of a slab in our DFT code, 3 runs (60 to 132 atoms): 36 to 1,005 s each on 16 vCPUs (Intel Xeon).", "r²SCAN+rVV10 single point of a slab in our DFT code, 3 runs (60 to 132 atoms): 108 to 400 s each on 16 vCPUs (Intel Xeon)."]}